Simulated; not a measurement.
{"material": "amorphous Si₁₈Se₆₁.₅Te₂₀.₅", "family": "chalcogenide glasses", "design": {"Ge": 0, "As": 0, "Sb": 0, "Si": 18, "Ga": 0, "chalcogens": {"Se": 75, "Te": 25}}, "nominal_atomic_percent": {"Si": 18, "Se": 61.5, "Te": 20.5}, "method": "One small cell of this glass, which a learned potential quenched from the melt. r²SCAN-D3 in the DFT code relaxed the atoms without spin, in a cell whose volume the potential had set, and HSE06 was run on the result. A gap lies between a cell's highest filled and lowest empty levels at Γ. The gap without tail states leaves about four orbitals per hundred atoms out of each band. The formation energy is from the elements' crystals, with no correction. The quench is many orders of magnitude faster than any real melt's, and the glass has no hydrogen or pores, so a deposited film may be denser or lighter. This composition may crystallise or unmix when it is really melted. In tests r²SCAN-D3 lowered the potential's resting cells by 20 to 75 meV/atom, so the potential's structures are approximate.", "check_against_measurements": "None of these values has been checked against measurements.", "atoms_in_the_cell": {"Se": 48, "Si": 14, "Te": 16}, "shows_crystalline_order": false, "formation_energy_ev_per_atom": -0.162, "r2scan_gap_ev": 0.911, "r2scan_gap_without_tail_states_ev": 1.445, "hse06_gap_ev": 1.387, "hse06_gap_without_tail_states_ev": 1.97, "relaxation": {"converged": true, "steps": 21, "energy_change_ev": -2.048, "largest_force_left_ev_per_angstrom": 0.031}, "structure_from_the_learned_potential": {"cubic_cell_side_angstrom": 13.752, "positions_angstrom": {"Se": [[0.266, 9.799, 11.859], [2.872, 1.347, 7.469], [4.173, 4.562, 2.827], [2.462, 6.811, 12.891], [12.914, 6.51, 10.678], [4.762, 5.173, 10.532], [8.161, 0.322, 4.27], [9.8, 8.649, 1.936], [6.086, 0.864, 1.27], [4.328, 3.967, 5.092], [1.711, 1.422, 1.72], [8.491, 3.521, 8.65], [12.974, 7.463, 0.56], [12.37, 4.67, 6.035], [3.193, 3.095, 12.555], [7.029, 9.862, 6.476], [9.42, 7.317, 7.668], [3.238, 10.831, 0.593], [10.643, 2.314, 11.462], [13.216, 0.382, 5.662], [7.035, 7.07, 0.396], [13.369, 3.915, 13.266], [9.957, 8.197, 11.93], [6.405, 10.044, 2.804], [1.166, 12.661, 4.814], [7.787, 3.872, 2.828], [13.644, 3.126, 9.397], [4.277, 0.377, 4.039], [9.806, 1.728, 1.08], [5.743, 6.354, 7.209], [3.921, 8.272, 5.204], [12.284, 12.674, 7.286], [2.817, 8.886, 1.845], [0.295, 0.67, 12.135], [8.536, 3.842, 6.332], [8.511, 10.121, 12.082], [12.523, 10.182, 3.394], [6.571, 0.402, 8.287], [7.302, 3.927, 12.828], [2.812, 9.946, 3.96], [3.7, 13.349, 10.594], [7.279, 6.9, 4.165], [3.974, 11.819, 7.09], [5.659, 2.016, 5.032], [6.345, 2.601, 9.087], [10.466, 5.321, 0.416], [6.541, 8.43, 9.922], [11.325, 12.272, 10.623]], "Si": [[0.362, 7.578, 12.315], [3.028, 13.503, 5.864], [0.837, 5.148, 9.91], [12.907, 2.53, 11.488], [2.656, 5.056, 11.448], [7.961, 1.62, 2.392], [9.291, 7.279, 0.173], [7.234, 7.996, 7.782], [7.605, 8.176, 2.311], [4.332, 13.624, 8.419], [6.102, 8.79, 4.677], [4.884, 7.019, 9.216], [8.818, 3.789, 0.791], [1.232, 2.314, 13.422]], "Te": [[1.774, 5.384, 2.794], [10.202, 12.65, 3.605], [10.506, 11.203, 6.186], [0.559, 2.983, 3.407], [10.425, 0.666, 9.524], [2.668, 8.206, 9.089], [10.015, 12.036, 12.79], [1.629, 6.076, 7.697], [4.454, 9.83, 12.344], [10.395, 9.489, 8.595], [13.104, 10.026, 0.642], [6.789, 1.407, 12.602], [5.787, 12.07, 11.418], [10.789, 2.666, 5.838], [13.522, 8.159, 4.513], [11.502, 6.294, 4.277]]}}, "structure_relaxed_by_dft": {"cubic_cell_side_angstrom": 13.752, "positions_angstrom": {"Se": [[0.65, 10.002, 12.409], [2.748, 1.328, 7.531], [4.055, 4.301, 2.726], [2.704, 6.843, 13.078], [13.185, 6.803, 11.011], [4.822, 5.178, 10.497], [8.556, 0.232, 4.142], [9.751, 8.63, 1.904], [6.441, 0.502, 1.128], [4.548, 3.734, 4.982], [1.803, 1.322, 1.658], [8.241, 3.419, 8.633], [13.423, 7.634, 1.078], [12.183, 4.39, 6.283], [3.33, 3.149, 12.648], [6.774, 9.924, 6.442], [9.338, 7.247, 7.317], [3.626, 11.817, 0.714], [10.696, 2.333, 11.435], [12.873, 0.261, 5.923], [6.993, 7.109, 0.349], [13.476, 3.892, 13.299], [9.846, 8.247, 11.861], [6.353, 10.13, 2.745], [0.838, 12.599, 5.093], [7.667, 3.736, 2.647], [13.673, 3.367, 9.451], [4.044, 0.124, 4.145], [10.034, 1.816, 1.021], [5.734, 6.342, 7.164], [3.758, 8.242, 4.691], [11.631, 12.509, 7.165], [2.122, 10.461, 1.86], [0.4, 0.707, 11.999], [8.3, 3.851, 6.278], [8.711, 10.282, 12.156], [12.377, 9.869, 4.063], [6.399, 0.151, 8.316], [7.348, 3.776, 12.717], [2.861, 10.342, 4.084], [3.607, 13.434, 10.713], [7.161, 6.956, 4.091], [3.697, 11.691, 7.299], [5.618, 1.685, 4.956], [6.2, 2.444, 9.035], [10.455, 5.369, 0.319], [6.66, 8.391, 9.846], [11.647, 12.42, 10.524]], "Si": [[0.621, 7.72, 12.769], [2.805, 13.38, 6.015], [0.91, 5.299, 10.131], [12.947, 2.58, 11.487], [2.791, 5.111, 11.585], [8.153, 1.514, 2.275], [9.252, 7.302, 0.117], [7.22, 8.026, 7.651], [7.532, 8.251, 2.259], [4.131, 13.542, 8.525], [5.969, 8.834, 4.589], [4.925, 7.049, 9.198], [8.86, 3.768, 0.671], [1.33, 2.285, 13.384]], "Te": [[1.715, 5.099, 3.207], [10.547, 12.699, 3.108], [10.335, 10.833, 5.468], [0.351, 2.64, 3.23], [10.589, 0.763, 9.423], [2.781, 8.315, 9.0], [10.42, 12.133, 12.725], [1.739, 6.053, 7.859], [4.495, 10.142, 12.684], [10.631, 9.329, 7.982], [12.38, 9.967, 0.293], [6.998, 1.238, 12.494], [5.723, 12.032, 11.197], [10.429, 2.679, 5.561], [13.426, 8.011, 5.319], [12.166, 5.843, 4.144]]}}, "run_times": ["a learned potential's quench at 0.5 K/ps in LAMMPS, 4 melts to a run, 4 runs (400 atoms): 6,059 to 6,070 s each on 4 vCPUs (Intel Xeon).", "a learned potential's quench of 6 small cells in LAMMPS (78 atoms): 230 s on 4 vCPUs (AMD EPYC).", "r²SCAN-D3 relaxation, 6 runs (78 atoms): 178 to 539 s each on 16 vCPUs (AMD EPYC, Intel Xeon).", "r²SCAN-D3 single point, 6 runs (78 atoms): 9 to 22 s each on 16 vCPUs (AMD EPYC, Intel Xeon).", "HSE06 single point, 6 runs (78 atoms): 36 to 51 s each on 16 vCPUs (AMD EPYC, Intel Xeon)."]}